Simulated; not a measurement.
{"material": "I4/mcm Co₂B(110) on Fm-3m GeTe(111)", "family": "metals on semiconductors and insulators", "design": {"substrate": "GeTe Fm-3m", "film": "Co2B", "fit": 1}, "method": "One abrupt interface between two stoichiometric slabs in vacuum, at 0 K, with the film strained to the substrate. Indices are on the axes of each space group's standard setting. Each crystal was relaxed beforehand in r²SCAN+rVV10 in VASP. The learned potential PET-MAD ranked its faces and endings, and with D3 chose the arrangement, and but for magnetic metals and some other magnets set the film's thinning and inner displacements and each slab's far face, which DFT holds as they are. r²SCAN+rVV10 in our DFT code (PAW, 480 eV, dipole correction) relaxed up to 6 Å on each side of the interface, and the same atoms of each slab alone, for up to three pairs of endings. The values are those of the pair with the highest work of separation less the cost of its two cuts, which is the potential's less what the bare slabs gain in DFT. Band edges are those of the unstrained bulk crystals in HSE06, plus any spin–orbit shift from r²SCAN in VASP, lined up by the atoms' potentials in each slab's middle, and followed to the interface along any field there.", "check_against_measurements": {"summary": "The barriers were compared with published measurements on 249 pairs, whatever face was measured and with a pair's two barriers related by its measured gap, and were 0.45 eV off for electrons and 0.53 for holes (root mean square), with the largest misses on wide gaps. Their differences between two substrates under one metal beat predicting none, though for electrons only narrowly without the gaps of over 5 eV, but those between two metals on one substrate didn't: they were 0.44 eV off against 0.38, though 70% of those measured at 0.2 eV or more had the right sign. The works were compared with those of 62 pairs, mostly from liquid drops on ceramics or glass and then raised by 28% (the median by which the solid metals' calculated surface energies exceed their liquids' measured surface tensions), and were 0.76 J/m² too high on average, most of all on nitrides, SiC and diamond, and their differences were worse than predicting none (1.04 against 0.54 J/m²). The dipole is unchecked. Where two metals' barriers were calculated to differ by 0.65 eV or more, the measured difference was typically a third of that, so a ranking of metals is the calculation's, and may not hold in real contacts. The 25 electron barriers that were calculated at 0.6 eV or less, with 1.5 eV or more for holes, were 0.5 eV too low on average. About a fifth of the library was added after this comparison: most of its magnets, ordered alloys and semimetals, every crystal of over 24 atoms, and those with Pr, Nd or a noble gas. Eleven electron barriers with those metals, seven of them Cr's, were then 0.77 eV off, or 0.43 without Cr on BN, which was 2.2 eV too low. Three more were stopped unfinished.", "properties": {"electron barrier": {"bar": "missed, with an error in a change of substrate of 0.63 eV, against a bar of 0.40 and 1.31 for predicting no change", "least_change_taken_as_resolved": "0.65 eV"}, "hole barrier": {"bar": "missed, with an error in a change of substrate of 0.80 eV, against a bar of 0.40 and 1.71 for predicting no change", "least_change_taken_as_resolved": "0.8 eV"}}, "failed": {"a barrier's change between two metals on one substrate": "an error of 0.44 eV, against a bar of 0.40 and 0.38 for predicting no change", "work of separation": "an error in a change of 1.04 J/m², against a bar of 0.45 and 0.54 for predicting no change"}}, "known_limit": "Against measurements of liquid metals on crystals with a gap, this method's works of separation did worse than predicting no change. They are those of ideal, clean faces, and can be many times the measured ones, above all on diamond, SiC and nitrides. Our DFT code often warns that a k-mesh, which is shifted off Γ, lacks the crystal's symmetry. For 107 bulk crystals with that warning, the HSE06 gaps were within 0.1 eV of VASP's. Its effect on the slabs is untested.", "warnings": ["Spin–orbit coupling may close or invert GeTe's gap, which these edges don't allow for, so they may be out by a few tenths of an eV.", "Nothing tests how far the two crystals would react in time, or whether this interface could be grown. Other faces, endings or oxygen contents can give very different values."], "caution": "Some of these results are doubtful; see the notes after them.", "substrate": {"formula": "GeTe", "space_group": "Fm-3m", "lattice_lengths_A": [5.945, 5.945, 5.945], "face": "(111)", "cells_in_the_ending": 2, "outer_planes_before_relaxing": "Ge, Te₂ at 1.7 Å", "on_the_relaxed_bare_face": "each element's outermost atom lies at a depth of 0.0 Å for Ge and 1.3 Å for Te", "hse06_gap_eV": 0.28, "r2scan_rvv10_gap_without_spin_orbit_coupling_eV": 0.12, "spin_orbit_coupling_included": true, "bare_ionisation_energy_eV": 4.45, "bare_electron_affinity_eV": 4.17}, "film": {"formula": "Co2B", "space_group": "I4/mcm", "lattice_lengths_A": [4.914, 4.914, 4.244], "face": "(110)", "cells_in_the_ending": 1, "outer_planes_before_relaxing": "Co₂, Co at 1.2 Å, B₂ at 1.7 Å, Co at 2.3 Å", "on_the_relaxed_bare_face": "each element's outermost atom lies at a depth of 0.0 Å for Co and 1.6 Å for B", "note": "The lattice lengths are the unstrained crystal's, and the bare levels the strained film's.", "bare_work_function_eV": 4.76}, "fit": "2 cells of Co₂B(110) on 2 of GeTe(111), with [1-1-1] along [10-1], in 30.6 Å² and 76 atoms; the film is strained by +4.8% and −0.9% in the plane and −2.1% along its normal", "values": {"electron_barrier_eV": 0.28, "hole_barrier_eV": 0.0, "work_of_separation_J_per_m2": 2.5, "shortest_distance_across_A": 2.26, "interface_dipole_eV": 0.31}, "standard_errors": {"electron_barrier_eV": 0.2, "hole_barrier_eV": 0.2, "interface_dipole_eV": 0.2}, "definitions": {"electron_barrier_eV": "The substrate's conduction edge less the Fermi level.", "hole_barrier_eV": "The Fermi level less the substrate's valence edge.", "work_of_separation_J_per_m2": "The energy to part the interface into two relaxed slabs, with the film still strained.", "shortest_distance_across_A": "The shortest distance between an atom of the substrate and one of the film.", "interface_dipole_eV": "How far joining raises the film's levels against the substrate's, from where a common vacuum level puts them.", "standard_errors": "Rough allowances for tied endings, a field in a slab, charge in r²SCAN's bands or a semimetal's gap on the k-mesh. They aren't statistical, and leave out the method's own error."}, "search": ["the learned potential PET-MAD, with D3's dispersion, relaxed 32 placings of 2 pairs of endings, and has a work of separation of 2.57 J/m² for this one", "GeTe(111) is made neutral by a partly filled outer plane, and ends, before relaxing and in 2 cells of its face, in Ge, Te₂ at 1.7 Å", "Co₂B ends, before relaxing and in one cell of its face, in Co₂, Co at 1.2 Å, B₂ at 1.7 Å, Co at 2.3 Å", "the potential has no spin, and was given Ni in place of Co", "in the search, ferromagnetic Co₂B kept its bulk's structure throughout"], "other_endings": ["in the same DFT with Co₂B ending in Co, B₂ at 0.6 Å, Co at 1.1 Å, Co₂ at 2.3 Å, which ranks 0.61 J/m² behind: electron barrier 0.51 eV, hole barrier −0.22 eV, dipole −0.13 eV and work of separation 1.90 J/m², with a bare work function of 4.55 eV for Co₂B and B–Ge nearest across (its joined cell's furthest atom, of B, moved 0.37 Å; less sure, for charge in r²SCAN's own bands and a negative barrier)"], "bonding": "shortest distance across 2.26 Å (Co–Ge, the film's atom first); contacts within 1.17 times their covalent radii and 0.7 Å of both atoms' shortest: Co–Ge 22.9 per nm² at 2.26–2.84 Å, Co–Te 13.1 per nm² at 2.56–2.62 Å", "structure": {"cell_A": [[4.204, 0.0, 0.0], [0.0, 7.281, 0.0], [0.0, 0.0, 50.4]], "symbols": "Ge Te Te Ge Ge Te Te Ge Ge Te Te Ge Ge Te Te Ge Ge Te Te Ge Ge Te Te Ge Ge Te Te Ge Co B B Co Co Co Co B B Co Co Co Co B B Co Co Co Co B B Co Co Co Co B B Co Co Co Co B B Co Co Co Co B B Co Co Co Co B B Co Co Co", "substrate_atoms": 28, "positions_from_the_learned_potential_A": [[2.12, 6.06, 6.77], [0.01, 4.82, 8.14], [2.11, 1.15, 8.16], [0.01, 0.04, 9.69], [2.11, 3.71, 10.21], [2.1, 6.01, 11.76], [0.0, 2.41, 11.68], [2.1, 1.21, 13.44], [4.2, 4.85, 13.44], [0.0, 7.28, 15.16], [2.1, 3.64, 15.16], [0.0, 2.43, 16.88], [2.1, 6.07, 16.88], [2.1, 1.21, 18.59], [4.2, 4.85, 18.59], [2.1, 3.64, 20.31], [0.0, 7.28, 20.31], [0.0, 2.43, 22.02], [2.1, 6.07, 22.02], [0.0, 4.85, 23.74], [2.1, 1.21, 23.74], [2.14, 3.67, 25.43], [4.17, 0.0, 25.41], [1.96, 6.0, 26.94], [0.48, 2.5, 27.67], [4.05, 5.45, 28.97], [2.56, 0.87, 29.01], [1.27, 3.27, 30.08], [3.25, 6.87, 43.63], [1.14, 6.87, 43.08], [0.09, 1.41, 43.08], [2.2, 1.41, 42.52], [2.18, 6.26, 41.38], [0.11, 0.2, 41.38], [2.2, 1.41, 40.23], [0.09, 1.41, 39.68], [1.14, 6.87, 39.68], [3.25, 6.87, 39.12], [1.13, 0.8, 37.97], [3.26, 2.02, 37.97], [3.25, 6.87, 36.83], [1.14, 6.87, 36.27], [0.09, 1.41, 36.27], [2.2, 1.41, 35.72], [2.18, 6.26, 34.57], [0.11, 0.2, 34.57], [2.2, 1.41, 33.43], [0.09, 1.41, 32.87], [1.14, 6.87, 32.87], [3.25, 6.87, 32.32], [1.13, 0.8, 31.17], [3.26, 2.02, 31.17], [1.14, 3.23, 43.63], [3.25, 3.23, 43.08], [2.2, 5.05, 43.08], [0.09, 5.05, 42.52], [0.08, 2.62, 41.38], [2.21, 3.84, 41.38], [0.09, 5.05, 40.23], [2.2, 5.05, 39.68], [3.25, 3.23, 39.68], [1.14, 3.23, 39.12], [3.24, 4.44, 37.97], [1.16, 5.66, 37.97], [1.14, 3.23, 36.83], [3.25, 3.23, 36.27], [2.2, 5.05, 36.27], [0.09, 5.05, 35.72], [0.08, 2.62, 34.57], [2.21, 3.84, 34.57], [0.09, 5.05, 33.43], [2.2, 5.05, 32.87], [3.25, 3.23, 32.87], [1.14, 3.23, 32.32], [3.24, 4.44, 31.17], [1.16, 5.66, 31.17]], "relaxed_positions_A": [[2.12, 6.06, 6.77], [0.01, 4.82, 8.14], [2.11, 1.15, 8.16], [0.01, 0.04, 9.69], [2.11, 3.71, 10.21], [2.1, 6.01, 11.76], [0.0, 2.41, 11.68], [2.1, 1.21, 13.44], [4.2, 4.85, 13.44], [0.0, 7.28, 15.16], [2.1, 3.64, 15.16], [0.0, 2.43, 16.88], [2.1, 6.07, 16.88], [2.1, 1.21, 18.59], [4.2, 4.85, 18.59], [2.1, 3.64, 20.31], [0.0, 7.28, 20.31], [0.0, 2.43, 22.02], [2.1, 6.07, 22.02], [0.0, 4.85, 23.74], [2.1, 1.21, 23.74], [2.11, 3.64, 25.47], [4.14, 0.02, 25.41], [2.0, 6.03, 26.82], [0.48, 2.65, 27.75], [3.97, 5.39, 28.95], [2.64, 0.88, 29.0], [1.32, 3.27, 30.1], [3.26, 6.87, 43.67], [1.15, 6.87, 43.11], [0.1, 1.41, 43.11], [2.2, 1.41, 42.56], [2.19, 6.26, 41.41], [0.11, 0.2, 41.41], [2.2, 1.41, 40.26], [0.1, 1.41, 39.71], [1.15, 6.87, 39.71], [3.26, 6.87, 39.15], [1.14, 0.8, 38.01], [3.27, 2.02, 38.01], [3.26, 6.87, 36.86], [1.15, 6.87, 36.31], [0.1, 1.41, 36.31], [2.21, 1.41, 35.75], [2.21, 6.27, 34.58], [0.1, 0.19, 34.58], [2.24, 1.4, 33.44], [0.15, 1.4, 32.88], [1.16, 6.86, 32.85], [3.26, 6.87, 32.27], [1.2, 0.79, 31.16], [3.31, 1.99, 31.22], [1.15, 3.23, 43.67], [3.26, 3.23, 43.11], [2.2, 5.05, 43.11], [0.1, 5.05, 42.56], [0.09, 2.62, 41.41], [2.22, 3.84, 41.41], [0.1, 5.05, 40.26], [2.2, 5.05, 39.71], [3.26, 3.23, 39.71], [1.15, 3.23, 39.15], [3.24, 4.44, 38.01], [1.16, 5.66, 38.01], [1.15, 3.23, 36.86], [3.26, 3.23, 36.31], [2.2, 5.05, 36.31], [0.1, 5.05, 35.75], [0.11, 2.63, 34.6], [2.19, 3.83, 34.59], [0.06, 5.05, 33.44], [2.16, 5.08, 32.86], [3.26, 3.23, 32.88], [1.15, 3.22, 32.35], [3.2, 4.45, 31.2], [1.07, 5.64, 31.2]], "largest_force_eV_per_A": 0.05}, "notes_on_the_results": {"warnings": ["GeTe's bare levels, and so the dipole, are those of its partly filled plane, and may be far from a real surface's. So may the line-up, where the crystals hardly bond.", "The Fermi level has reached r²SCAN's own valence band, whose carriers hold it back, so the barriers are less sure. The edges are read just behind the relaxed atoms."]}, "run_times": ["structure search with the learned potential PET-MAD and D3 (76 atoms): 144 s on 16 vCPUs (AMD EPYC).", "r²SCAN+rVV10 potentials and edges of a bulk crystal in our DFT code (2 atoms): 3 s on 16 vCPUs (AMD EPYC).", "HSE06 band edges of a bulk crystal in our DFT code (2 atoms): 5 s on 16 vCPUs (AMD EPYC).", "r²SCAN+rVV10 relaxation of a slab in our DFT code, 5 runs (28 to 76 atoms): 60 to 2,551 s each on 16 vCPUs (Intel Xeon).", "r²SCAN+rVV10 single point of a slab in our DFT code, 2 runs (76 atoms): 1,097 to 1,157 s each on 60 vCPUs (Intel Xeon).", "r²SCAN+rVV10 single point of a slab in our DFT code, 3 runs (28 to 48 atoms): 104 to 921 s each on 16 vCPUs (Intel Xeon)."]}